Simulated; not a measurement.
{"formula": "AgTeF5", "space_group": "Pnma", "property": "electric field gradients and quadrupole couplings", "method": {"name": "r²SCAN+rVV10", "program": "dft", "known_error": "In our tests on 74 crystals, 83 quadrupole couplings of various elements lay typically 10% from the measured ones, and within 25% four times in five, though small ones can be far off."}, "notes": ["The gradients are for atoms at rest. Vzz is the tensor's principal value of largest size. A site's number counts its element's sites in the structure's order.", "Spin–orbit coupling is left out, which can move the gradients at and beside Te. In our tests it moved some heavy elements' by next to nothing, and Bi's in Bi₂Se₃ by over half.", "The remaining notes are on the crystal's structure and ground state.", "r²SCAN+rVV10 puts Cu's and Ag's filled d levels too high, so such a compound's gap is typically 1 to 2 eV too narrow, and can close.", "With spin–orbit coupling a gap in r²SCAN+rVV10 is usually too narrow, so it needn't be nearer the real one than the gap without."], "caution": "Some of these results are doubtful; see the notes after them.", "values": {"sites": {"Ag": {"Vzz_1e21_V_per_m2": 1.63, "asymmetry": 0.97}, "Te": {"Vzz_1e21_V_per_m2": -37.4, "asymmetry": 0.02}, "F1": {"Vzz_1e21_V_per_m2": 16.5, "asymmetry": 0.03}, "F2": {"Vzz_1e21_V_per_m2": 11.6, "asymmetry": 0.1}, "F3": {"Vzz_1e21_V_per_m2": 12.7, "asymmetry": 0.25}}}, "structure": {"cell": {"a": 16.26, "b": 5.665, "c": 4.32}, "sites": [["Ag", "4c", 0.0608, 0.25, 0.2275], ["Te", "4c", 0.3445, 0.25, 0.3553], ["F", "4c", 0.4329, 0.25, 0.6485], ["F", "8d", 0.0794, 0.4974, 0.6989], ["F", "8d", 0.1933, 0.5111, 0.1561]], "relaxed_in": "r²SCAN+rVV10", "starting_structure": "a guess, made by putting other elements into another crystal's structure, and relaxing or resizing it with learned potentials"}, "ground_state": {"method": "r²SCAN+rVV10", "program": "dft", "energy_above_hull_meV_per_atom": 0, "magnetic_order": "none"}, "notes_on_the_results": {"notes": ["By Löwdin's projections, Ag's d orbitals hold 9.98 electrons, and dxy + dx²−y² − (dxz + dyz)/2 − dz² is 0.00, with z along the axis of Vzz. These counts move charge from anions to cations, so they compare only between sites with like neighbours, and to about 0.03 electron. A positive imbalance makes Vzz more positive, but uneven p orbitals, which aren't counted, often outweigh it.", "Where the asymmetry is near 1, Vzz's sign and axis say little.", "The remaining notes are on the crystal's structure and ground state.", "The ground state's band edges weren't searched for again with spin–orbit coupling, so its gap with that may be too wide."]}, "run_times": {"this_property": ["r²SCAN+rVV10 single point with electric field gradients (28 atoms, 112 k-points): 16 s on 16 vCPUs (AMD EPYC).", "r²SCAN+rVV10 single point (28 atoms, 112 k-points): 23 s on 16 vCPUs (AMD EPYC).", "Together these used 10 vCPU-minutes."]}}